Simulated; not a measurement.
{"formula": "Zr5AlSb2", "space_group": "I4/mcm", "property": "orbital make-up of the electronic states", "method": {"name": "r²SCAN, with Löwdin's projections of the states", "program": "our DFT code", "known_error": "In our tests on 61 crystals, our DFT code and VASP agreed within 0.05 eV on a centre and 1 point on a share nine times in ten, but another choice of orbitals often changes a share by 10 to 60% of itself, and typically moves a centre by 0.1 eV, or by 0.3 for an early metal's d and 0.7 for a metal's p."}, "notes": ["Our DFT code projects the states on free atoms' orbitals, made orthogonal by Löwdin's method, and our own script averages over energy, so counts and shares are approximate.", "A shell's centre is the mean energy of the middle 80% of its filled states, over all its element's atoms, and its marks are the means around their 10% and 90% points. Its count includes its share of the bonds, so a formally empty shell has one too.", "Energies are from the Fermi level, and states are counted down to −17 eV. A shell may have gaps between its marks, so its centre is a mean and needn't be a level. Weight in a distant band can pull a mark far out, and the centre too.", "Densities of states are of both spins, and are converged to about 5%, except beside narrow peaks and in dips. Those at the Fermi level are averaged over about 0.1 eV, so beside a steep edge they take in its tail.", "The rest of the states lies in shells that aren't named, such as most elements' outer s, or in no orbital, as between the atoms. Most metals' empty p shells aren't projected on, so their neighbours' counts and shares take in part of that weight.", "These states are calculated without spin–orbit coupling, which would split Sb 5p."], "structure": {"cell": {"a": 11.155, "c": 5.549}, "sites": [["Zr", "4b", 0, 0.5, 0.25], ["Zr", "16k", 0.0767, 0.2144, 0], ["Al", "4a", 0, 0, 0.25], ["Sb", "8h", 0.1631, 0.6631, 0]], "relaxed_in": "r²SCAN", "starting_structure": "a guess, made by putting other elements into a known structure and scaling its cell"}, "values": {"filled_shells": {"Zr 4d": {"electrons_per_atom": 3.2, "centre_eV": -1.68, "lower_mark_eV": -4.9, "upper_mark_eV": -0.4}, "Al 3p": {"electrons_per_atom": 2.4, "centre_eV": -2.32, "lower_mark_eV": -5.4, "upper_mark_eV": -0.9}, "Sb 5s": {"electrons_per_atom": 1.5, "centre_eV": -10.24, "lower_mark_eV": -10.8, "upper_mark_eV": -8.6}, "Sb 5p": {"electrons_per_atom": 3.6, "centre_eV": -3.63, "lower_mark_eV": -5.0, "upper_mark_eV": -2.1}}, "states_at_the_fermi_level_per_eV_per_atom": 0.53, "mean_states_per_eV_per_atom_in_ranges_from_the_fermi_level": {"−1.5 to 0 eV": 0.9, "−0.3 to 0 eV": 0.54, "0 to 0.3 eV": 0.62, "0 to 1.5 eV": 0.62}, "shares_at_the_fermi_level_percent": {"Zr 4d": 86, "Sb 5p": 3, "Al 3p": 3, "the rest": 8}, "states_at_the_fermi_level_per_eV_per_atom_of_its_element": {"Zr 4d": 0.72, "Al 3p": 0.12, "Sb 5s": 0.008, "Sb 5p": 0.074}}, "ground_state": {"method": "r²SCAN", "program": "our DFT code", "energy_above_hull_meV_per_atom": 0, "magnetic_order": "none"}, "notes_on_the_results": {"notes": ["Within 1.5 eV of the Fermi level the density of states, per eV and atom and averaged over about 0.1 eV, is highest (1.36) at −0.65 eV. It stays above half of that from −1.28 to −0.28 eV. Within 1.5 eV of the Fermi level it is lowest (0.42) at +0.95 eV."]}, "run_times": {"this_property": ["Our DFT code, r²SCAN single point with density of states (16 atoms, 7×7×7 k-mesh, 13×13×13 k-mesh for the density of states): 60 s on 16 vCPUs (AMD EPYC)."]}}